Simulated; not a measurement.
{"subject": "a clean grain boundary", "material": "NiAl (CsCl type)", "boundary": "Σ17 (410)[001] symmetric tilt boundary", "method": "Plane-wave PAW DFT in our DFT code, at 0 K, without vibrations or spin–orbit coupling. The cell is a periodic bicrystal of 76 atoms, with two equivalent boundaries about 14 Å apart. r²SCAN relaxed its atoms (to 0.01 eV/Å, from a shaken start in place of the program's test for saddles) and its third vector, with the other two held at r²SCAN's bulk lattice. The boundary's energy is the bicrystal's excess over the perfect crystal, on the same k-points in the plane. The work of separation is the energy to part one boundary into two faces in the same repeat, so it has no plastic work and no larger reconstruction. The faces are as the cut leaves them, and may keep part of the boundary. r²SCAN relaxed the faces on a coarser mesh, and their energy is on the bicrystal's. The values in PBEsol and RPBE are single points on r²SCAN's structures, scaled evenly to each method's own bulk volume. The bicrystal's mesh has 96 k-points, a Gaussian smearing of 0.15 eV is extrapolated to none, and the smooth cutoff's middle is 480 eV in r²SCAN, 450 eV in PBEsol and 450 eV in RPBE. The search for lower electronic states was on for these energies.", "search": "Potentials only proposed the structures. 345 trials, many with annealing, varied the grains' slide and the boundary's number of atoms, in repeats of up to 2 coincidence cells, at the crystal's own composition. Most ran on the learned potential NEP89, and the learned potential PET-MAD ranked the best. The first two searches, which were independent, ended on the same energy. r²SCAN relaxed 4 candidates, and this is the lowest that ended soundly, or the simplest within 0.003 J/m² plus 0.7% of it. The cut is the weakest that the potential found among 54 flat and wavy ones, with the two weakest compared in r²SCAN.", "lab_check": "Our energies of conducting compounds' boundaries have no lab check, as we found no usable measurement.", "our_tests": "These are of samples from all our crystals. Of 62 boundaries searched again, about three times as long and from other seeds, 4 fell by 3 to 5% in energy and no other by over 1%. In 30, grains 1.7 times as thick changed the energy by 1.3% on average (at most 6.5%), and the excess volume by 0.03 Å (10% of its mean). Relaxing 13 again, with no symmetry and the program's own tolerances and test for saddles, left 12 within 0.5%, while one grain of the other transformed. On six, VASP's r²SCAN was within 3% of our DFT code's in the work of separation, and in the energy within 4%, or 0.003 J/m² for a twin of 0.02.", "doubts": ["Its work of separation is an upper bound, as a larger repeat or a further search may find a weaker cut."], "geometry": {"relation": "The upper grain is the lower one turned by 180° about the boundary's normal.", "disorientation_deg": 28.1, "lower_grain's_directions": {"x": "[001]", "y": "[1-40]"}, "r²SCAN_lattice_constants_A": [2.864, 2.864, 2.864], "in_series": ["symmetric tilt about [001], at 28.1° (the tilt angle, which is 0° on (100))"]}, "boundary_energy_J_m2": {"r²SCAN": 1.219, "PBEsol": 1.155, "RPBE": 1.007}, "work_of_separation_J_m2": {"r²SCAN": 3.59, "PBEsol": 3.74, "RPBE": 2.94}, "agreement": "The methods agree on the sign of the boundary's energy, and span 17% of r²SCAN's value. The methods agree on the sign of the work of separation, and span 22% of r²SCAN's value.", "r²SCAN_form": {"about": "A bond joins unlike atoms within 3.1 Å, so any between like atoms go uncounted. An atom is disturbed if its nearest shells, of twelve or more atoms, lie, as a root mean square, over a tenth of the shortest bond from their places in either grain. A hole's radius is the distance from its middle to the nearest nucleus. Counts are for one boundary.", "excess_volume_A3_per_A2": 0.36, "repeat_in_coincidence_cells": 1, "repeat's_area_A2": 33.8, "the_boundary's_plane_is": "a mirror", "disturbed_atoms_per_nm2": 38.4, "net_bonds_missing_per_nm2": 11.8, "bonds_cut_in_separation_per_nm2": 41.4, "shortest_distances_A": {"bicrystal": {"Al–Al": 2.57, "Al–Ni": 2.39, "Ni–Ni": 2.36}, "bulk": {"Al–Al": 2.86, "Al–Ni": 2.48, "Ni–Ni": 2.86}}, "roomiest_hole's_radius_A": {"bicrystal": 2.19, "bulk": 1.6}}, "r²SCAN_sites": {"about": "The 11 most disturbed of the boundary's unlike sites, and then the bulk's.", "columns": ["element", "height_over_the_boundary_A", "in_each_repeat", "bonds", "shortest_bond_A", "mean_bond_A", "voronoi_volume_A3"], "rows": [["Al", 0.0, 1, 8, 2.61, 2.65, 14.6], ["Ni", 0.0, 1, 8, 2.56, 2.56, 13.3], ["Ni", 1.18, 2, 6, 2.39, 2.41, 12.0], ["Al", 0.0, 1, 8, 2.43, 2.44, 11.4], ["Al", 1.28, 2, 6, 2.43, 2.48, 13.1], ["Ni", 2.1, 2, 8, 2.46, 2.55, 12.7], ["Al", 1.87, 2, 8, 2.4, 2.5, 12.4], ["Ni", 1.44, 2, 8, 2.43, 2.54, 12.3], ["Al", 3.27, 2, 8, 2.48, 2.49, 11.9], ["Al", 2.7, 2, 8, 2.39, 2.49, 11.8], ["Ni", 3.67, 2, 8, 2.48, 2.51, 11.9], ["Ni", "bulk", null, 8, 2.48, 2.48, 11.7], ["Al", "bulk", null, 8, 2.48, 2.48, 11.7]]}, "r²SCAN_other_forms": [{"repeat_in_coincidence_cells": 1, "boundary_energy_J_m2": 1.321, "excess_volume_A3_per_A2": 0.35}, {"repeat_in_coincidence_cells": 2, "boundary_energy_J_m2": 1.361, "excess_volume_A3_per_A2": 0.38}], "r²SCAN_structure": {"about": "The relaxed bicrystal, in Cartesian Å. One boundary lies at z = 13.55, and the other at about 0.", "cell": [[2.864, 0.0, 0.0], [0.0, 11.808, 0.0], [0.0, 0.0, 27.109]], "atoms": ["Al 1.43 7.22 0.00", "Al 1.43 10.21 0.00", "Ni 0.00 2.82 0.00", "Ni 0.00 0.01 1.18", "Al 1.43 4.51 1.28", "Ni 0.00 8.87 1.44", "Al 1.43 1.80 1.87", "Ni 0.00 6.33 2.10", "Al 1.43 10.66 2.70", "Ni 0.00 3.52 2.98", "Al 1.43 7.98 3.27", "Ni 0.00 0.68 3.67", "Al 1.43 5.28 3.94", "Ni 0.00 9.67 4.43", "Al 1.43 2.45 4.67", "Ni 0.00 6.96 5.03", "Al 1.43 11.43 5.41", "Ni 0.00 4.21 5.68", "Al 1.43 8.66 6.15", "Ni 0.00 1.39 6.36", "Al 1.43 5.90 6.78", "Ni 0.00 10.42 7.19", "Al 1.43 3.15 7.41", "Ni 0.00 7.59 7.87", "Al 1.43 0.38 8.14", "Ni 0.00 4.85 8.52", "Al 1.43 9.36 8.89", "Ni 0.00 2.14 9.13", "Al 1.43 6.53 9.61", "Ni 0.00 11.12 9.88", "Al 1.43 3.83 10.28", "Ni 0.00 8.29 10.58", "Al 1.43 1.14 10.85", "Ni 0.00 5.48 11.45", "Al 1.43 10.00 11.69", "Ni 0.00 2.94 12.11", "Al 1.43 7.30 12.27", "Ni 0.00 11.80 12.37", "Al 1.43 4.58 13.55", "Al 1.43 1.60 13.55", "Ni 0.00 8.99 13.55", "Ni 0.00 11.80 14.73", "Al 1.43 7.30 14.84", "Ni 0.00 2.94 14.99", "Al 1.43 10.00 15.42", "Ni 0.00 5.48 15.65", "Al 1.43 1.14 16.26", "Ni 0.00 8.29 16.53", "Al 1.43 3.83 16.82", "Ni 0.00 11.12 17.23", "Al 1.43 6.53 17.50", "Ni 0.00 2.14 17.98", "Al 1.43 9.36 18.22", "Ni 0.00 4.85 18.59", "Al 1.43 0.38 18.97", "Ni 0.00 7.59 19.24", "Al 1.43 3.15 19.70", "Ni 0.00 10.42 19.92", "Al 1.43 5.90 20.33", "Ni 0.00 1.39 20.75", "Al 1.43 8.66 20.96", "Ni 0.00 4.21 21.43", "Al 1.43 11.43 21.70", "Ni 0.00 6.96 22.08", "Al 1.43 2.45 22.44", "Ni 0.00 9.67 22.68", "Al 1.43 5.28 23.17", "Ni 0.00 0.68 23.44", "Al 1.43 7.98 23.84", "Ni 0.00 3.52 24.13", "Al 1.43 10.66 24.40", "Ni 0.00 6.33 25.01", "Al 1.43 1.80 25.24", "Ni 0.00 8.87 25.67", "Al 1.43 4.51 25.82", "Ni 0.00 0.01 25.93"]}, "run_times": ["search for the boundary's low forms, on the learned potential NEP89 (in LAMMPS) and the learned potential PET-MAD, 2 runs: 318 to 334 s each on 16 vCPUs (AMD EPYC).", "r²SCAN relaxation of the bulk, in our DFT code (2 atoms): 13 s on 16 vCPUs (AMD EPYC).", "r²SCAN relaxation of one form of the boundary, with single points of it and of the perfect crystal, in our DFT code, 3 runs (72 to 76 atoms): 134 to 162 s each on 16 vCPUs (AMD EPYC).", "r²SCAN relaxation of one form of the boundary, with single points of it and of the perfect crystal, in our DFT code (140 atoms): 178 s on 32 vCPUs (AMD EPYC).", "r²SCAN single points of the bicrystal and the perfect crystal, in our DFT code, 2 runs (72 to 76 atoms): 552 to 713 s each on 16 vCPUs (AMD EPYC).", "search for the weakest cut, on the learned potential PET-MAD (76 atoms): 82 s on 16 vCPUs (AMD EPYC).", "r²SCAN relaxation and single point of the cleaved cell, in our DFT code, 2 runs (76 atoms): 982 to 1,363 s each on 16 vCPUs (AMD EPYC).", "PBEsol relaxation of the bulk, in our DFT code (2 atoms): 12 s on 16 vCPUs (AMD EPYC).", "PBEsol single points of the bicrystal and the perfect crystal, in our DFT code (76 atoms): 176 s on 16 vCPUs (AMD EPYC).", "PBEsol single point of the cleaved cell, in our DFT code (76 atoms): 272 s on 16 vCPUs (AMD EPYC).", "RPBE relaxation of the bulk, in our DFT code (2 atoms): 17 s on 16 vCPUs (AMD EPYC).", "RPBE single points of the bicrystal and the perfect crystal, in our DFT code (76 atoms): 198 s on 16 vCPUs (AMD EPYC).", "RPBE single point of the cleaved cell, in our DFT code (76 atoms): 329 s on 16 vCPUs (AMD EPYC).", "r²SCAN single points of the bicrystal and the perfect crystal, in our DFT code (140 atoms): 575 s on 32 vCPUs (AMD EPYC)."]}